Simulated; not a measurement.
{"step": "C2H4* → CH2CH* + H*", "face": "RuAl(110)", "method": "r²SCAN+rVV10 single points in two plane-wave PAW programs, our DFT code and VASP 6.6.1 (at 600 eV, mostly on its GW or hard potentials, with real-space projectors and from a rough start in RPBE), on a saddle and the minima on its two sides, as rev-vdW-DF2 made them from a learned potential's path. They share the slab of 64 atoms, the k-mesh and the smearing. Both values are without spin, so that they can be compared. rev-vdW-DF2 found no moment at the saddle, though r²SCAN may have a lower, magnetic state. The minima needn't be the lowest states of the reactants and products, and a star marks what is adsorbed. This tests the programs, and says nothing of the functional's own error.", "bonded": {"before": "C to 1 Ru; C to 1 Al and 2 Ru; H to 1 Ru", "top": "C to 1 Ru; C to 1 Al and 2 Ru; H to 1 Ru", "after": "C to 1 Ru; C to 1 Al and 2 Ru; H to 2 Ru"}, "top_above_the_minimum_before_it_eV": {"our DFT code": 0.257, "VASP": 0.255, "difference": "0.002 eV, 0.8% of their mean size"}, "top_above_the_minimum_after_it_eV": {"our DFT code": 0.575, "VASP": 0.576, "difference": "0.001 eV, 0.2% of their mean size"}, "run_times": ["r²SCAN+rVV10 single point on a slab in our DFT code, with a search for lower electronic states, 3 runs (70 atoms): 178 to 239 s each on 16 vCPUs (Intel Xeon)."]}